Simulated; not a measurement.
{"formula": "TlBa4Bi3O12", "space_group": "C2/m", "property": "orbital make-up of the electronic states", "method": {"name": "r²SCAN, with Löwdin's projections of the states", "program": "our DFT code", "known_error": "In our tests on 61 crystals, our DFT code and VASP agreed within 0.05 eV on a centre and 1 point on a share nine times in ten, but another choice of orbitals often changes a share by 10 to 60% of itself, and typically moves a centre by 0.1 eV, or by 0.3 for an early metal's d and 0.7 for a metal's p."}, "notes": ["Our DFT code projects the states on free atoms' orbitals, made orthogonal by Löwdin's method, and our own script averages over energy, so counts and shares are approximate.", "A shell's centre is the mean energy of the middle 80% of its filled states, over all its element's atoms, and its marks are the means around their 10% and 90% points. Its count includes its share of the bonds, so a formally empty shell has one too.", "What a shell has below the lowest energy that is counted, as in the 2s bands of N, O and F, is left out, so its count can be short.", "Densities of states are of both spins, and are converged to about 5%, except beside narrow peaks and in dips. Those at the Fermi level are averaged over about 0.1 eV, so beside a steep edge they take in its tail.", "The rest of the states lies in shells that aren't named, such as most elements' outer s, or in no orbital, as between the atoms. Most metals' empty p shells aren't projected on, so their neighbours' counts and shares take in part of that weight.", "The empty d shell of Ba is projected on for the shares, and not for the counts.", "The d shell of Ba is wide enough to take in part of the neighbours' states, so its weight at the Fermi level can be too high.", "These states are calculated without spin–orbit coupling, which would split Ba 5p, Bi 6p and Tl 6p."], "caution": "The crystal's structure or ground state is in some doubt; see the notes after the results.", "structure": {"cell": {"a": 10.605, "b": 6.104, "c": 10.578, "beta": 108.87}, "sites": [["Tl", "2a", 0, 0, 0], ["Ba", "4i", 0.1256, 0, 0.3716], ["Ba", "4i", 0.3709, 0, 0.1186], ["Bi", "2d", 0, 0.5, 0.5], ["Bi", "4i", 0.2505, 0, 0.7512], ["O", "4i", 0.0977, 0, 0.84], ["O", "4i", 0.4031, 0, 0.6605], ["O", "8j", 0.145, 0.2429, 0.6117], ["O", "8j", 0.147, 0.254, 0.1133]], "relaxed_in": "r²SCAN", "starting_structure": "a guess, made by putting other elements into another crystal's structure, and relaxing or resizing it with learned potentials"}, "values": {"filled_shells": {"Tl 6s": {"electrons_per_atom": 0.8, "centre_eV": -6.25, "lower_mark_eV": -8.3, "upper_mark_eV": -2.9}, "Tl 6p": {"electrons_per_atom": 0.7, "centre_eV": -4.04, "lower_mark_eV": -8.2, "upper_mark_eV": -2.5}, "Ba 5p": {"electrons_per_atom": 5.9, "centre_eV": -11.9, "lower_mark_eV": -12.1, "upper_mark_eV": -11.3}, "Bi 6s": {"electrons_per_atom": 1.2, "centre_eV": -9.23, "lower_mark_eV": -11.4, "upper_mark_eV": -2.2}, "Bi 6p": {"electrons_per_atom": 1.2, "centre_eV": -4.85, "lower_mark_eV": -7.3, "upper_mark_eV": -3.0}, "O 2p": {"electrons_per_atom": 5.1, "centre_eV": -2.81, "lower_mark_eV": -5.9, "upper_mark_eV": -1.7}}, "states_at_the_fermi_level_per_eV_per_atom": 0.082, "mean_states_per_eV_per_atom_in_ranges_from_the_fermi_level": {"−1.5 to 0 eV": 0.074, "−0.3 to 0 eV": 0.1, "0 to 0.3 eV": 0.043, "0 to 1.5 eV": 0.072}, "shares_at_the_fermi_level_percent": {"O 2p": 63, "Bi 6s": 23, "Bi 6p": 4, "Tl 6s": 3, "Ba 5d": 1, "the rest": 6}, "states_at_the_fermi_level_per_eV_per_atom_of_its_element": {"Tl 6s": 0.051, "Tl 6p": 0.007, "Ba 5d": 0.004, "Bi 6s": 0.12, "Bi 6p": 0.022, "O 2p": 0.085}}, "ground_state": {"method": "r²SCAN", "program": "our DFT code", "energy_above_hull_meV_per_atom": 0, "magnetic_order": "none"}, "notes_on_the_results": {"notes": ["Energies are from the Fermi level, and states are counted down to −12 eV, or −17 for Tl 6s, Ba 5p and Bi 6s. A shell may have gaps between its marks, so its centre is a mean and needn't be a level. Weight in a distant band can pull a mark far out, and the centre too.", "Within 1.5 eV of the Fermi level the density of states, per eV and atom and averaged over about 0.1 eV, is highest (0.40) at the lower end of that range. Within 1.5 eV of the Fermi level it is lowest (0.026) at +0.25 eV.", "The remaining notes are on the crystal's structure and ground state.", "By the formula's charges, its Bi has a partly filled s shell, so in the real crystal those ions may split into two valences and open a gap. In our tests BaBiO₃, SrBiO₃ and BiO₂ were metals with one Bi site, but had gaps in lower forms with two."]}, "run_times": {"this_property": ["Our DFT code, r²SCAN single point with density of states, 2 runs (20 atoms, 196 k-points, 1,183-point k-mesh for the density of states): 1.9 to 2.3 min each on 16 vCPUs (Intel Xeon).", "Of these, the runs added for the analysis of the shells (methods run: r²SCAN) used 37 vCPU-minutes.", "Of these, the runs added for the analysis of the Fermi level (methods run: r²SCAN) used 31 vCPU-minutes.", "A calculation may also rest on runs that weren't added for it."]}}